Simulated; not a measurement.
{"series": "Pairs of Ca on a site of Al with a defect on a site of Al in wurtzite AlN, at the charge 0", "what_changes": "the partner", "about": "These values are gathered from the members' own records, and the series may have further members that aren't given here. A pair of members is compared in the methods that have both. The methods disagree on it if two put it in opposite orders, each by more than any stated margin, and it's otherwise too close to tell if one is within that margin. Signs are counted likewise. A percentage is null where the mean size is within the margin. Agreement between methods doesn't show that they're right.", "quantities": [{"quantity": "the relaxation volume, in Å³", "methods_and_checks": ["Plane-wave PAW DFT, from supercells' stresses, with each method on its own lattice. Against measurements, and as a share of their mean size, HSE06 missed the volumes of 12 dopants in Si, Ge, GaAs and diamond by 20% on average, the pressure shifts of 16 levels in Si, Ge, GaAs and InP by 19%, and the traceless dipoles of 6 defects in Si and diamond by 26%, with every clear sign right. Most of those levels' shifts are largely the band's own. No other host was checked, and so no oxide or nitride."], "members": [{"member": "B on a site of Al", "HSE06": 8.4, "DD-r²SCAN": 8.4, "r²SCAN": 8.2}, {"member": "Be on a site of Al", "HSE06": 6.2, "DD-r²SCAN": 6.1, "r²SCAN": 6.1}, {"member": "Ca on a site of Al", "HSE06": 24.0, "DD-r²SCAN": 24.0, "r²SCAN": 23.8}, {"member": "Ge on a site of Al", "HSE06": 12.7, "DD-r²SCAN": 12.6, "r²SCAN": 12.8}, {"member": "Hf on a site of Al", "HSE06": 20.0, "DD-r²SCAN": 19.9, "r²SCAN": 19.9}, {"member": "Li on a site of Al", "HSE06": 13.9, "DD-r²SCAN": 13.7, "r²SCAN": 13.8}, {"member": "Mg on a site of Al", "HSE06": 16.9, "DD-r²SCAN": 16.8, "r²SCAN": 16.7}, {"member": "Si on a site of Al", "HSE06": 8.6, "DD-r²SCAN": 8.6, "r²SCAN": 8.7}, {"member": "Ti on a site of Al", "HSE06": 14.6, "DD-r²SCAN": 14.7, "r²SCAN": 14.8}, {"member": "Zn on a site of Al", "HSE06": 15.7, "DD-r²SCAN": 15.6, "r²SCAN": 15.1}, {"member": "Zr on a site of Al", "HSE06": 20.4, "DD-r²SCAN": 20.5, "r²SCAN": 20.6}], "agreement": {"margin": 0.7, "all methods": {"on_each_member's_sign": {"agree": 11, "disagree": 0}, "on_each_pair's_order": {"agree": 51, "disagree": 0, "too_close_to_tell": 4}}, "DD-r²SCAN against HSE06": {"on_each_member's_sign": {"agree": 11, "disagree": 0}, "on_each_pair's_order": {"agree": 52, "disagree": 0, "too_close_to_tell": 3}, "mean_difference": -0.0455, "mean_absolute_difference_as_percent_of_the_mean_size": 0.6, "mean_absolute_difference_in_changes_between_members_as_percent_of_their_mean_size": 1.6}, "r²SCAN against HSE06": {"on_each_member's_sign": {"agree": 11, "disagree": 0}, "on_each_pair's_order": {"agree": 51, "disagree": 0, "too_close_to_tell": 4}, "mean_difference": -0.0818, "mean_absolute_difference_as_percent_of_the_mean_size": 1.3, "mean_absolute_difference_in_changes_between_members_as_percent_of_their_mean_size": 3.9}}}]}